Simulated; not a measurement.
{"material": "I4₁/a BaMoO₄(112) on P-3m1 Ge₂As₂Te₅(0001)", "family": "junctions of semiconductors and insulators", "design": {"substrate": "Ge2As2Te5", "film": "BaMoO4", "fit": 1}, "method": "One abrupt interface between two stoichiometric slabs in vacuum, at 0 K, with the film strained to the substrate. Indices are on the axes of each space group's standard setting. Each crystal was relaxed beforehand in r²SCAN+rVV10 in VASP. The learned potential PET-MAD ranked its faces and endings, and with D3 chose the arrangement, and but for magnetic metals and some other magnets set the film's thinning and inner displacements and each slab's far face, which DFT holds as they are. r²SCAN+rVV10 in our DFT code (PAW, 480 eV, dipole correction) relaxed up to 6 Å on each side of the interface, and the same atoms of each slab alone, for up to three pairs of endings. The values are those of the pair with the highest work of separation less the cost of its two cuts, which is the potential's less what the bare slabs gain in DFT. Band edges are those of the unstrained bulk crystals in HSE06, plus any spin–orbit shift from r²SCAN in VASP, lined up by the atoms' potentials in each slab's middle, and followed to the interface along any field there.", "check_against_measurements": {"summary": "The valence offsets were compared with published measurements on 103 pairs, whatever face was measured, and the conduction offsets on 40, many of them derived from measured gaps. They were 0.91 and 0.93 eV off (root mean square). Half of the valence offsets were within 0.38 eV, but 19 missed by over 1 eV, and the worst by 3.9 eV. Sorted afterwards, those with a face that is said to be made neutral by a partly filled plane, or with a warning of a field, did no better than predicting no change, and those with a gap of over 6 eV were about 1.2 eV off. The work and the dipole are unchecked. About a fifth of the library was added after this comparison: most of its magnets, ordered alloys and semimetals, every crystal of over 24 atoms, and those with Pr, Nd or a noble gas.", "properties": {"valence offset": {"bar": "missed, with a mean error in a change of 0.92 eV, against a bar of 0.35 and 1.76 for predicting no change", "least_change_taken_as_resolved": "0.95 eV"}, "conduction offset": {"bar": "missed, with a mean error in a change of 0.70 eV, against a bar of 0.35 and 1.42 for predicting no change", "least_change_taken_as_resolved": "0.95 eV"}}}, "known_limit": "Our DFT code often warns that a k-mesh, which is shifted off Γ, lacks the crystal's symmetry. For 107 bulk crystals with that warning, the HSE06 gaps were within 0.1 eV of VASP's. Its effect on the slabs is untested.", "warnings": ["Spin–orbit coupling may close or invert Ge₂As₂Te₅'s gap, which these edges don't allow for, so they may be out by a few tenths of an eV.", "Nothing tests how far the two crystals would react in time, or whether this interface could be grown. Other faces, endings or oxygen contents can give very different values."], "caution": "Some of these results are doubtful; see the notes after them.", "substrate": {"formula": "Ge2As2Te5", "space_group": "P-3m1", "lattice_lengths_A": [4.111, 4.111, 16.885], "face": "(0001)", "cells_in_the_ending": 1, "outer_planes_before_relaxing": "Te, As at 1.5 Å", "on_the_relaxed_bare_face": "each element's outermost atom lies at a depth of 0.0 Å for Te, 1.5 Å for As and 5.1 Å for Ge", "hse06_gap_eV": 0.45, "r2scan_rvv10_gap_without_spin_orbit_coupling_eV": 0.33, "spin_orbit_coupling_included": true, "bare_ionisation_energy_eV": 4.78, "bare_electron_affinity_eV": 4.33}, "film": {"formula": "BaMoO4", "space_group": "I4_1/a", "lattice_lengths_A": [5.588, 5.588, 12.626], "face": "(112)", "cells_in_the_ending": 1, "outer_planes_before_relaxing": "O, O₂ at 0.9 Å, Ba₂Mo₂O at 1.7 Å, O at 1.9 Å (the cut goes through a plane of O₂, and leaves it partly filled, with O)", "on_the_relaxed_bare_face": "each element's outermost atom lies at a depth of 0.0 Å for O, 1.6 Å for Mo and 1.7 Å for Ba", "note": "The lattice lengths are the unstrained crystal's, and the bare levels the strained film's.", "hse06_gap_eV": 5.52, "r2scan_rvv10_gap_without_spin_orbit_coupling_eV": 4.45, "spin_orbit_coupling_included": true, "bare_ionisation_energy_eV": 8.04, "bare_electron_affinity_eV": 2.52}, "fit": "1 cell of BaMoO₄(112) on 4 of Ge₂As₂Te₅(0001), with [11-1] along [1-100], in 58.5 Å² and 144 atoms; the film is strained by +4.0% and −4.4% in the plane and +0.6% along its normal", "values": {"valence_offset_eV": -3.32, "conduction_offset_eV": 1.75, "work_of_separation_J_per_m2": 0.41, "shortest_distance_across_A": 2.82, "interface_dipole_eV": -0.06, "alignment": "straddling (type I), with the lower conduction edge in Ge₂As₂Te₅ and the higher valence edge in Ge₂As₂Te₅"}, "standard_errors": {}, "definitions": {"valence_offset_eV": "The film's valence edge less the substrate's.", "conduction_offset_eV": "The film's conduction edge less the substrate's.", "work_of_separation_J_per_m2": "The energy to part the interface into two relaxed slabs, with the film still strained.", "shortest_distance_across_A": "The shortest distance between an atom of the substrate and one of the film.", "interface_dipole_eV": "How far joining raises the film's levels against the substrate's, from where a common vacuum level puts them."}, "search": ["the learned potential PET-MAD, with D3's dispersion, relaxed 32 placings, and has a work of separation of 0.42 J/m² for this one", "Ge₂As₂Te₅ ends, before relaxing and in one cell of its face, in Te, As at 1.5 Å", "BaMoO₄ ends, before relaxing and in one cell of its face, in O, O₂ at 0.9 Å, Ba₂Mo₂O at 1.7 Å, O at 1.9 Å (the cut goes through a plane of O₂, and leaves it partly filled, with O)"], "other_endings": [], "bonding": "shortest distance across 2.82 Å (O–Te, the film's atom first); contacts within 1.17 times their covalent radii and 0.7 Å of both atoms' shortest: Ba–Te 3.4 per nm² at 3.86–4.07 Å", "structure": {"cell_A": [[0.0, 7.12, 0.0], [-8.222, 0.0, 0.0], [0.0, 0.0, 67.2]], "symbols": "Te As Te Ge Te Ge Te As Te Te As Te Ge Te Ge Te As Te Te As Te Ge Te Ge Te As Te Te As Te Ge Te Ge Te As Te Te As Te Ge Te Ge Te As Te Te As Te Ge Te Ge Te As Te Te As Te Ge Te Ge Te As Te Te As Te Ge Te Ge Te As Te O O O O Ba Ba Mo Mo O O O O O O O O Ba Ba Mo Mo O O O O O O O O Ba Ba Mo Mo O O O O O O O O Ba Ba Mo Mo O O O O O O O O Ba Ba Mo Mo O O O O O O O O Ba Ba Mo Mo O O O O", "substrate_atoms": 72, "positions_from_the_learned_potential_A": [[-2.05, 1.19, 7.42], [-4.11, 0.0, 8.99], [-4.11, 2.37, 10.81], [-2.06, 1.19, 12.51], [-4.11, 0.0, 14.29], [-4.11, 2.37, 16.06], [-2.06, 1.19, 17.76], [-4.11, 0.0, 19.63], [-4.11, 2.37, 21.16], [-2.06, 1.19, 24.3], [-4.11, 0.0, 25.83], [-4.11, 2.37, 27.7], [-2.06, 1.19, 29.4], [-4.11, 0.0, 31.17], [-4.11, 2.37, 32.94], [-2.09, 1.21, 34.64], [-4.1, 0.09, 36.49], [-4.1, 2.33, 38.01], [-4.11, 4.75, 7.42], [-6.17, 3.56, 8.99], [-6.16, 5.94, 10.81], [-4.11, 4.75, 12.51], [-6.17, 3.56, 14.29], [-6.17, 5.93, 16.06], [-4.11, 4.75, 17.76], [-6.17, 3.56, 19.63], [-6.17, 5.93, 21.16], [-4.11, 4.75, 24.3], [-6.17, 3.56, 25.83], [-6.17, 5.93, 27.7], [-4.11, 4.75, 29.4], [-6.17, 3.56, 31.17], [-6.17, 5.93, 32.94], [-4.15, 4.71, 34.61], [-6.11, 3.63, 36.46], [-6.22, 5.94, 38.01], [-6.17, 1.19, 7.42], [-8.22, 0.0, 8.99], [-8.22, 2.37, 10.81], [-6.17, 1.19, 12.51], [0.0, 0.0, 14.29], [-0.0, 2.37, 16.06], [-6.17, 1.19, 17.76], [0.0, 0.0, 19.63], [-0.0, 2.37, 21.16], [-6.17, 1.19, 24.3], [0.0, 0.0, 25.83], [-0.0, 2.37, 27.7], [-6.17, 1.19, 29.4], [0.0, 0.0, 31.17], [-0.0, 2.37, 32.94], [-6.13, 1.19, 34.61], [-0.01, 7.03, 36.52], [-0.08, 2.41, 38.07], [-8.22, 4.75, 7.42], [-2.05, 3.56, 8.99], [-2.05, 5.94, 10.81], [-0.0, 4.75, 12.51], [-2.06, 3.56, 14.29], [-2.06, 5.93, 16.06], [-0.0, 4.75, 17.76], [-2.06, 3.56, 19.63], [-2.06, 5.93, 21.16], [-0.0, 4.75, 24.3], [-2.06, 3.56, 25.83], [-2.06, 5.93, 27.7], [-0.0, 4.75, 29.4], [-2.06, 3.56, 31.17], [-2.06, 5.93, 32.94], [-8.22, 4.77, 34.66], [-2.04, 3.5, 36.51], [-1.98, 5.97, 38.04], [-1.71, 5.42, 59.78], [-1.37, 2.22, 58.92], [-7.73, 0.04, 58.73], [-6.65, 2.64, 58.48], [-6.28, 5.17, 58.0], [-3.95, 1.73, 58.1], [-2.05, 5.21, 58.12], [-8.12, 1.65, 58.14], [-3.58, 4.25, 58.01], [-2.47, 6.8, 57.43], [-0.6, 4.58, 57.26], [-5.56, 0.22, 56.52], [-0.2, 1.58, 56.38], [-5.48, 4.31, 55.61], [-3.62, 2.12, 55.45], [-2.61, 4.71, 54.97], [-1.9, 0.14, 54.8], [-8.14, 3.7, 54.76], [-5.99, 0.15, 54.8], [-4.04, 3.7, 54.76], [-7.44, 6.27, 54.63], [-6.38, 1.74, 54.11], [-4.6, 6.69, 53.87], [-1.48, 2.25, 53.15], [-4.39, 3.61, 53.03], [-1.27, 6.31, 52.3], [-7.71, 4.13, 52.07], [-6.64, 6.72, 51.57], [-6.01, 2.15, 51.41], [-3.97, 5.72, 51.4], [-1.88, 2.16, 51.42], [-8.09, 5.72, 51.38], [-3.34, 1.15, 51.24], [-2.27, 3.74, 50.74], [-0.49, 1.57, 50.5], [-5.59, 4.26, 49.78], [-0.28, 5.62, 49.66], [-5.38, 1.19, 48.93], [-3.6, 6.14, 48.7], [-2.53, 1.61, 48.2], [-1.9, 4.16, 48.04], [-8.08, 0.6, 48.03], [-5.99, 4.16, 48.05], [-3.98, 0.6, 48.01], [-7.45, 3.15, 47.87], [-6.38, 5.74, 47.37], [-4.6, 3.57, 47.13], [-1.48, 6.26, 46.41], [-4.39, 0.5, 46.29], [-1.27, 3.2, 45.56], [-7.72, 0.99, 45.29], [-6.64, 3.57, 44.84], [-5.96, 6.14, 44.73], [-3.93, 2.61, 44.69], [-1.81, 6.18, 44.67], [-8.1, 2.59, 44.64], [-3.25, 5.17, 44.45], [-2.22, 0.64, 43.97], [-0.37, 5.56, 43.82], [-5.63, 1.18, 43.14], [-0.27, 2.56, 42.89], [-5.32, 5.28, 42.23], [-3.43, 3.08, 41.99], [-2.33, 5.65, 41.6], [-1.88, 1.06, 41.29], [-7.85, 4.7, 41.37], [-5.94, 1.12, 41.39], [-3.84, 4.71, 41.4], [-7.43, 0.17, 41.06], [-6.21, 2.73, 40.76], [-4.51, 0.45, 40.61], [-4.11, 4.62, 39.69]], "relaxed_positions_A": [[-2.05, 1.19, 7.42], [-4.11, 0.0, 8.99], [-4.11, 2.37, 10.81], [-2.06, 1.19, 12.51], [-4.11, 0.0, 14.29], [-4.11, 2.37, 16.06], [-2.06, 1.19, 17.76], [-4.11, 0.0, 19.63], [-4.11, 2.37, 21.16], [-2.06, 1.19, 24.3], [-4.11, 0.0, 25.83], [-4.11, 2.37, 27.7], [-2.06, 1.19, 29.4], [-4.11, 0.0, 31.17], [-4.11, 2.37, 32.94], [-2.07, 1.17, 34.66], [-4.16, 0.24, 36.41], [-4.13, 2.38, 38.03], [-4.11, 4.75, 7.42], [-6.17, 3.56, 8.99], [-6.16, 5.94, 10.81], [-4.11, 4.75, 12.51], [-6.17, 3.56, 14.29], [-6.17, 5.93, 16.06], [-4.11, 4.75, 17.76], [-6.17, 3.56, 19.63], [-6.17, 5.93, 21.16], [-4.11, 4.75, 24.3], [-6.17, 3.56, 25.83], [-6.17, 5.93, 27.7], [-4.11, 4.75, 29.4], [-6.17, 3.56, 31.17], [-6.17, 5.93, 32.94], [-4.14, 4.72, 34.66], [-6.03, 3.77, 36.43], [-6.17, 5.96, 38.05], [-6.17, 1.19, 7.42], [-8.22, 0.0, 8.99], [-8.22, 2.37, 10.81], [-6.17, 1.19, 12.51], [0.0, 0.0, 14.29], [0.0, 2.37, 16.06], [-6.17, 1.19, 17.76], [0.0, 0.0, 19.63], [0.0, 2.37, 21.16], [-6.17, 1.19, 24.3], [0.0, 0.0, 25.83], [0.0, 2.37, 27.7], [-6.17, 1.19, 29.4], [0.0, 0.0, 31.17], [0.0, 2.37, 32.94], [-6.14, 1.18, 34.65], [-0.04, 7.03, 36.65], [-0.11, 2.3, 38.16], [-8.22, 4.75, 7.42], [-2.05, 3.56, 8.99], [-2.05, 5.94, 10.81], [0.0, 4.75, 12.51], [-2.06, 3.56, 14.29], [-2.06, 5.93, 16.06], [0.0, 4.75, 17.76], [-2.06, 3.56, 19.63], [-2.06, 5.93, 21.16], [0.0, 4.75, 24.3], [-2.06, 3.56, 25.83], [-2.06, 5.93, 27.7], [0.0, 4.75, 29.4], [-2.06, 3.56, 31.17], [-2.06, 5.93, 32.94], [-8.23, 4.74, 34.67], [-1.99, 3.52, 36.62], [-1.96, 5.88, 38.12], [-1.72, 5.43, 59.82], [-1.37, 2.22, 58.96], [-7.74, 0.05, 58.78], [-6.66, 2.64, 58.52], [-6.29, 5.18, 58.04], [-3.95, 1.73, 58.15], [-2.06, 5.22, 58.17], [-8.13, 1.65, 58.19], [-3.59, 4.26, 58.05], [-2.48, 6.81, 57.48], [-0.6, 4.59, 57.3], [-5.57, 0.22, 56.57], [-0.21, 1.59, 56.42], [-5.49, 4.31, 55.65], [-3.62, 2.13, 55.5], [-2.62, 4.72, 55.01], [-1.9, 0.15, 54.85], [-8.15, 3.71, 54.8], [-6.0, 0.16, 54.84], [-4.05, 3.7, 54.81], [-7.45, 6.28, 54.67], [-6.39, 1.74, 54.15], [-4.61, 6.69, 53.92], [-1.48, 2.26, 53.2], [-4.4, 3.62, 53.07], [-1.27, 6.31, 52.34], [-7.71, 4.14, 52.11], [-6.65, 6.73, 51.61], [-6.02, 2.16, 51.45], [-3.97, 5.73, 51.44], [-1.89, 2.16, 51.47], [-8.1, 5.72, 51.43], [-3.34, 1.16, 51.28], [-2.28, 3.75, 50.78], [-0.49, 1.58, 50.55], [-5.6, 4.26, 49.83], [-0.28, 5.62, 49.7], [-5.38, 1.2, 48.97], [-3.6, 6.14, 48.74], [-2.53, 1.61, 48.24], [-1.91, 4.16, 48.08], [-8.08, 0.61, 48.07], [-6.0, 4.17, 48.1], [-3.99, 0.61, 48.06], [-7.45, 3.16, 47.91], [-6.39, 5.75, 47.41], [-4.61, 3.58, 47.18], [-1.48, 6.27, 46.46], [-4.4, 0.51, 46.33], [-1.27, 3.2, 45.6], [-7.73, 0.99, 45.35], [-6.65, 3.58, 44.91], [-5.97, 6.15, 44.76], [-3.94, 2.62, 44.72], [-1.81, 6.18, 44.71], [-8.1, 2.59, 44.69], [-3.26, 5.18, 44.51], [-2.22, 0.65, 44.03], [-0.38, 5.55, 43.87], [-5.62, 1.18, 43.21], [-0.26, 2.56, 42.95], [-5.33, 5.26, 42.3], [-3.4, 3.08, 42.06], [-2.34, 5.67, 41.69], [-1.88, 1.06, 41.35], [-7.86, 4.7, 41.41], [-5.94, 1.12, 41.46], [-3.83, 4.71, 41.48], [-7.42, 0.16, 41.13], [-6.22, 2.73, 40.82], [-4.52, 0.45, 40.66], [-4.08, 4.61, 39.76]], "largest_force_eV_per_A": 0.057}, "notes_on_the_results": {"warnings": ["BaMoO₄'s bare levels, and so the dipole, are those of its partly filled plane, and may be far from a real surface's. So may the line-up, where the crystals hardly bond."]}, "run_times": ["structure search with the learned potential PET-MAD and D3 (144 atoms): 222 s on 16 vCPUs (Intel Xeon).", "r²SCAN+rVV10 potentials and edges of a bulk crystal in our DFT code, 2 runs (9 to 12 atoms): 6 to 10 s each on 16 vCPUs (AMD EPYC, Intel Xeon).", "HSE06 band edges of a bulk crystal in our DFT code, 2 runs (9 to 12 atoms): 9 to 16 s each on 16 vCPUs (AMD EPYC, Intel Xeon).", "r²SCAN+rVV10 relaxation of a slab in our DFT code, 3 runs (72 to 144 atoms): 33 to 1,349 s each on 16 vCPUs (AMD EPYC, Intel Xeon).", "r²SCAN+rVV10 single point of a slab in our DFT code, 3 runs (72 to 144 atoms): 41 to 440 s each on 16 vCPUs (AMD EPYC)."]}